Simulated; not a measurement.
{"formula": "FrTlS4", "space_group": "P1", "property": "band gap", "method": {"name": "HSE06, without phonons or spin–orbit coupling, but for the values that name the coupling", "program": "dft", "known_error": "In our tests on 56 compounds of Tl, Pb or Bi, HSE06 without spin–orbit coupling missed the measured gap by 0.5 eV on average, and was usually too wide."}, "notes": ["HSE06's band edges were sought on its k-mesh, at points where the ground state's bands lie at or near their edges, and where its own levels pointed to a narrower gap. So a place that symmetry doesn't fix is usually taken from those bands, and is only rough.", "The change that spin–orbit coupling makes to the gap is from HSE06 made self-consistent with it.", "In our tests on 16 gaps under 4 eV, HSE06 with the coupling was 0.2 eV narrower than measured on average, and it can be 1 eV narrower in an ionic crystal.", "Coordinates of k are in the reciprocal axes of the conventional cell.", "The remaining notes are on the crystal's structure and ground state.", "Nearly all the compounds of Fr from which the hull is built are copies of like elements' compounds, so a missing competing phase is likelier than usual."], "caution": "The crystal's structure or ground state is in some doubt; see the notes after the results.", "values": {"band_gap_eV": 2.15, "gap_type": "indirect", "valence_top_at": "near k = (0.33, 0.48, −0.32)", "conduction_bottom_at": "near k = (0.45, 0.12, 0.38)", "least_direct_gap_eV": 2.25, "least_direct_gap_at": "near k = (0.45, 0.11, 0.47)", "band_gap_with_spin_orbit_eV": 1.95, "least_direct_gap_with_spin_orbit_eV": 2.06}, "structure": {"cell": {"a": 5.028, "b": 5.548, "c": 6.681, "alpha": 82.13, "beta": 91.33, "gamma": 84.76}, "sites": [["Fr", "1a", 0, 0, 0], ["Tl", "1a", 0.0517, 0.3984, 0.4224], ["S", "1a", 0.4617, 0.4562, 0.8113], ["S", "1a", 0.4367, 0.7777, 0.6071], ["S", "1a", 0.5237, 0.5105, 0.1078], ["S", "1a", 0.8092, 0.8632, 0.5229]], "relaxed_in": "r²SCAN+rVV10", "starting_structure": "a guess, made by putting other elements into another crystal's structure, with its cell estimated from like compounds, by learned potentials and a fit to DFT's volumes"}, "ground_state": {"method": "r²SCAN+rVV10", "program": "dft", "energy_above_hull_meV_per_atom": 37, "band_gap_eV": 1.6, "band_gap_with_spin_orbit_eV": 1.42, "magnetic_order": "none"}, "notes_on_the_results": {"notes": ["The remaining notes are on the crystal's structure and ground state.", "The crystal's relaxation moved far from the starting structure."]}, "run_times": {"this_property": ["HSE06 single point with band energies, 2 runs (6 atoms): 10 s (48 k-points, bands at 10 k-points) and 14 s (24 k-points, bands at 3 k-points) on 16 vCPUs.", "HSE06+SOC single point with band energies (6 atoms, 24 k-points, bands at 3 k-points): 5.7 min on 32 vCPUs (Intel Xeon).", "Together these used 3.2 vCPU-hours."]}}